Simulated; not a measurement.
{"formula": "NiVSe2", "space_group": "P2_1/c", "property": "effective masses", "method": {"name": "r²SCAN+rVV10 without spin–orbit coupling or phonons, as the bare bands' conductivity masses, averaged over each edge's carriers at 300 K", "program": "The DFT code and BoltzTraP2 26.3.1", "known_error": "Our tests don't cover masses that fail their checks, or that are from a gap under 0.1 eV."}, "notes": ["The remaining notes are on the crystal's structure and ground state.", "r²SCAN+rVV10 can choose the wrong magnetic order, or give one to a crystal that really has none."], "caution": "Some of these results are doubtful; see the notes after them.", "values": {"electron_mass_mₑ": null, "hole_mass_mₑ": null}, "structure": {"cell": {"a": 7.479, "b": 5.879, "c": 7.534, "beta": 118.45}, "sites": [["Ni", "4e", 0.1297, 0.1431, 0.0596], ["V", "4e", 0.0295, 0.527, 0.8191], ["Se", "4e", 0.2102, 0.7436, 0.1413], ["Se", "4e", 0.3108, 0.2441, 0.3986]], "relaxed_in": "r²SCAN+rVV10", "starting_structure": "a guess, made by putting other elements into a known structure and scaling its cell"}, "ground_state": {"method": "r²SCAN+rVV10", "program": "dft", "energy_above_hull_meV_per_atom": 97, "magnetic_order": "antiferromagnetic"}, "notes_on_the_results": {"notes": ["Carrier masses, by BoltzTraP2 on the DFT code's bands in r²SCAN+rVV10 without spin–orbit coupling, whose gap is 0.05 eV. They are averaged over the carriers in all of a band edge's valleys at 300 K, with one relaxation time. Below, k is in the reciprocal axes of the conventional cell. The figures in these notes are only a guide, and aren't given as values.", "Electrons, whose edge lies at a point near k = (0.27, 0, −0.4): 1.79 mₑ along b, 2.37 at 2° from the normal to the ab plane and 6.33 at 2° from a, with a harmonic mean of 2.63. Within the layers the mass runs from 1.79 mₑ along b to 2.72 along c, with a harmonic mean of 2.16. Their density-of-states mass, with all bands and valleys, is 4.12 mₑ. At the edge's own wavevector, the next band of its spin lies 0.15 eV higher. Among the states within 0.1 eV of the edge, that vertical distance falls to zero.", "Holes, whose edge lies at a point near k = (0, 0.17, 0): 0.69 mₑ at 2° from the normal to the bc plane, 1.54 at 2° from c and 1.56 along b, with a harmonic mean of 1.10. Within the layers the mass runs from 1.54 mₑ along c to 1.56 along b, with a harmonic mean of 1.55. Their density-of-states mass, with all bands and valleys, is 1.49 mₑ. At the edge's own wavevector, the next band of its spin lies 0.30 eV lower. Among the states within 0.1 eV of the edge, that vertical distance falls to about 0.05 eV.", "With a gap under 0.1 eV the masses are unsure, since a slight error in the levels could close it, or change a light mass greatly.", "The remaining notes are on the crystal's structure and ground state.", "Calculated moments can open a gap as narrow as this crystal's in one that is really a metal, as r²SCAN's do in TaSe₂, though a real gap may also be wider."]}, "run_times": {"this_property": ["r²SCAN+rVV10 single point with band energies, 6 runs (16 atoms, 300 k-points, spin-polarised): from 1.7 min (bands at 1 k-point) to 5.0 min (bands at 320 k-points) on 16 vCPUs (Intel Xeon), summing to 21 min.", "BoltzTraP2, band interpolation and Boltzmann transport (16 atoms, 14 bands, 546 irreducible k-points): 8 s on 4 vCPUs (Intel Xeon).", "Together these used 5.6 vCPU-hours."]}}